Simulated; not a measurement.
{"material": "F-43m AlAs(110) on P-42m AgIn₅Se₈(001)", "family": "junctions of semiconductors and insulators", "design": {"substrate": "AgIn5Se8", "film": "AlAs", "fit": 1}, "method": "One abrupt interface between two stoichiometric slabs in vacuum, at 0 K, with the film strained to the substrate. Indices are on the axes of each space group's standard setting. Each crystal was relaxed beforehand in r²SCAN+rVV10 in VASP. The learned potential PET-MAD ranked its faces and endings, and with D3 chose the arrangement, and but for magnetic metals and some other magnets set the film's thinning and inner displacements and each slab's far face, which DFT holds as they are. r²SCAN+rVV10 in our DFT code (PAW, 480 eV, dipole correction) relaxed up to 6 Å on each side of the interface, and the same atoms of each slab alone, for up to three pairs of endings. The values are those of the pair with the highest work of separation less the cost of its two cuts, which is the potential's less what the bare slabs gain in DFT. Band edges are those of the unstrained bulk crystals in HSE06, plus any spin–orbit shift from r²SCAN in VASP, lined up by the atoms' potentials in each slab's middle, and followed to the interface along any field there.", "check_against_measurements": {"summary": "The valence offsets were compared with published measurements on 103 pairs, whatever face was measured, and the conduction offsets on 40, many of them derived from measured gaps. They were 0.91 and 0.93 eV off (root mean square). Half of the valence offsets were within 0.38 eV, but 19 missed by over 1 eV, and the worst by 3.9 eV. Sorted afterwards, those with a face that is said to be made neutral by a partly filled plane, or with a warning of a field, did no better than predicting no change, and those with a gap of over 6 eV were about 1.2 eV off. The work and the dipole are unchecked. About a fifth of the library was added after this comparison: most of its magnets, ordered alloys and semimetals, every crystal of over 24 atoms, and those with Pr, Nd or a noble gas.", "properties": {"valence offset": {"bar": "missed, with a mean error in a change of 0.92 eV, against a bar of 0.35 and 1.76 for predicting no change", "least_change_taken_as_resolved": "0.95 eV"}, "conduction offset": {"bar": "missed, with a mean error in a change of 0.70 eV, against a bar of 0.35 and 1.42 for predicting no change", "least_change_taken_as_resolved": "0.95 eV"}}}, "known_limit": "Our DFT code often warns that a k-mesh, which is shifted off Γ, lacks the crystal's symmetry. For 107 bulk crystals with that warning, the HSE06 gaps were within 0.1 eV of VASP's. Its effect on the slabs is untested.", "warnings": ["Nothing tests how far the two crystals would react in time, or whether this interface could be grown. Other faces, endings or oxygen contents can give very different values."], "caution": "Some of these results are doubtful; see the notes after them.", "substrate": {"formula": "AgIn5Se8", "space_group": "P-42m", "lattice_lengths_A": [5.809, 5.809, 11.733], "face": "(001)", "cells_in_the_ending": 2, "outer_planes_before_relaxing": "Ag, Se₄ at 1.4 Å, In₄ at 2.9 Å", "on_the_relaxed_bare_face": "each element's outermost atom lies at a depth of 0.0 Å for Ag, 0.1 Å for Se and 1.7 Å for In", "hse06_gap_eV": 1.18, "r2scan_rvv10_gap_without_spin_orbit_coupling_eV": 0.64, "spin_orbit_coupling_included": true, "bare_ionisation_energy_eV": 6.03, "bare_electron_affinity_eV": 4.85}, "film": {"formula": "AlAs", "space_group": "F-43m", "lattice_lengths_A": [5.667, 5.667, 5.667], "face": "(110)", "cells_in_the_ending": 1, "outer_planes_before_relaxing": "AlAs, AlAs at 2.0 Å", "on_the_relaxed_bare_face": "each element's outermost atom lies at a depth of 0.0 Å for As and 0.7 Å for Al", "note": "The lattice lengths are the unstrained crystal's, and the bare levels the strained film's.", "hse06_gap_eV": 1.98, "r2scan_rvv10_gap_without_spin_orbit_coupling_eV": 1.76, "spin_orbit_coupling_included": true, "bare_ionisation_energy_eV": 5.74, "bare_electron_affinity_eV": 3.76}, "fit": "3 cells of AlAs(110) on 2 of AgIn₅Se₈(001), with [001] along [010], in 67.5 Å² and 110 atoms; the film is strained by +2.5% and −3.4% in the plane and −0.3% along its normal", "values": {"valence_offset_eV": -0.25, "conduction_offset_eV": 0.54, "work_of_separation_J_per_m2": 0.28, "shortest_distance_across_A": 2.62, "interface_dipole_eV": -0.55, "alignment": "straddling (type I), with the lower conduction edge in AgIn₅Se₈ and the higher valence edge in AgIn₅Se₈"}, "standard_errors": {}, "definitions": {"valence_offset_eV": "The film's valence edge less the substrate's.", "conduction_offset_eV": "The film's conduction edge less the substrate's.", "work_of_separation_J_per_m2": "The energy to part the interface into two relaxed slabs, with the film still strained.", "shortest_distance_across_A": "The shortest distance between an atom of the substrate and one of the film.", "interface_dipole_eV": "How far joining raises the film's levels against the substrate's, from where a common vacuum level puts them."}, "search": ["the learned potential PET-MAD, with D3's dispersion, relaxed 32 placings, and has a work of separation of 0.27 J/m² for this one", "AgIn₅Se₈(001) is made neutral by a partly filled outer plane, and ends, before relaxing and in 2 cells of its face, in Ag, Se₄ at 1.4 Å, In₄ at 2.9 Å", "AlAs ends, before relaxing and in one cell of its face, in AlAs, AlAs at 2.0 Å"], "other_endings": [], "bonding": "shortest distance across 2.62 Å (As–Ag, the film's atom first); contacts within 1.17 times their covalent radii and 0.7 Å of both atoms' shortest: As–Ag 1.5 per nm² at 2.62 Å", "structure": {"cell_A": [[0.0, 5.809, 0.0], [-11.618, 0.0, 0.0], [0.0, 0.0, 53.76]], "symbols": "Ag Se Se Se Se In In In In Se Se Se Se In In Se Se Se Se In In In In Se Se Se Se Ag Ag Se Se Se Se In In In In Se Se Se Se In In Se Se Se Se In In In In Se Se Se Se Ag Al As Al As Al As Al As Al As Al As Al As Al As Al As Al As Al As Al As Al As Al As Al As Al As Al As Al As Al As Al As Al As Al As Al As Al As Al As Al As Al As", "substrate_atoms": 56, "positions_from_the_learned_potential_A": [[-0.0, 0.0, 6.6], [-1.73, 1.73, 6.8], [-4.37, 4.37, 6.73], [-7.25, 1.46, 6.74], [-9.89, 4.08, 6.8], [-11.62, 2.91, 8.34], [-3.01, 5.8, 8.29], [-5.81, 2.91, 8.24], [-8.6, 0.02, 8.3], [-1.34, 4.53, 9.97], [-4.52, 1.35, 9.99], [-7.1, 4.46, 10.0], [-10.28, 1.29, 9.97], [-2.9, 2.9, 11.31], [-8.71, 2.9, 11.31], [-1.31, 1.31, 12.61], [-4.5, 4.5, 12.61], [-7.11, 1.31, 12.61], [-10.31, 4.5, 12.61], [-2.9, 0.0, 14.29], [0.0, 2.9, 14.29], [-8.71, 0.0, 14.29], [-5.81, 2.9, 14.29], [-1.6, 4.21, 15.81], [-4.21, 1.6, 15.81], [-7.41, 4.21, 15.81], [-10.02, 1.6, 15.81], [0.0, 0.0, 17.17], [-5.81, 0.0, 17.17], [-1.6, 1.6, 18.54], [-4.21, 4.21, 18.54], [-7.41, 1.6, 18.54], [-10.02, 4.21, 18.54], [0.0, 2.9, 20.05], [-2.9, 0.0, 20.05], [-5.81, 2.9, 20.05], [-8.71, 0.0, 20.05], [-1.31, 4.5, 21.73], [-4.5, 1.31, 21.73], [-7.11, 4.5, 21.73], [-10.31, 1.31, 21.73], [-2.9, 2.9, 23.04], [-8.71, 2.9, 23.04], [-1.3, 1.32, 24.32], [-4.47, 4.52, 24.37], [-7.14, 1.29, 24.39], [-10.29, 4.5, 24.34], [-2.81, 5.78, 26.05], [-0.02, 2.92, 26.02], [-8.79, 0.01, 26.08], [-5.8, 2.91, 26.0], [-1.43, 4.34, 27.58], [-4.09, 1.7, 27.5], [-7.48, 4.11, 27.56], [-10.21, 1.48, 27.55], [-5.76, 5.77, 28.36], [-11.3, 1.78, 46.46], [-1.62, 0.57, 47.16], [-1.61, 5.14, 45.05], [-11.3, 3.65, 44.93], [-11.29, 2.2, 42.93], [-1.61, 0.71, 42.97], [-1.61, 5.12, 40.96], [-11.3, 3.64, 40.96], [-11.3, 2.22, 38.96], [-1.61, 0.74, 38.96], [-1.61, 5.12, 36.96], [-11.3, 3.64, 36.96], [-11.3, 2.22, 34.97], [-1.6, 0.71, 34.94], [-1.6, 5.17, 32.84], [-11.3, 3.65, 32.96], [-11.29, 1.79, 31.4], [-1.6, 0.58, 30.7], [-3.55, 1.78, 46.46], [-5.49, 0.57, 47.16], [-5.48, 5.14, 45.05], [-3.55, 3.65, 44.93], [-3.55, 2.2, 42.93], [-5.48, 0.71, 42.97], [-5.49, 5.12, 40.96], [-3.55, 3.64, 40.96], [-3.55, 2.22, 38.96], [-5.49, 0.74, 38.96], [-5.49, 5.12, 36.96], [-3.55, 3.64, 36.96], [-3.53, 2.21, 34.98], [-5.48, 0.72, 34.95], [-5.49, 5.1, 32.92], [-3.52, 3.67, 32.99], [-3.48, 1.84, 31.42], [-5.49, 0.64, 30.89], [-7.43, 1.78, 46.46], [-9.36, 0.57, 47.16], [-9.36, 5.14, 45.05], [-7.42, 3.65, 44.93], [-7.42, 2.2, 42.93], [-9.36, 0.71, 42.97], [-9.36, 5.12, 40.96], [-7.42, 3.64, 40.96], [-7.42, 2.22, 38.96], [-9.36, 0.74, 38.96], [-9.36, 5.12, 36.96], [-7.42, 3.64, 36.96], [-7.43, 2.19, 35.0], [-9.37, 0.72, 34.96], [-9.36, 5.15, 32.9], [-7.44, 3.65, 33.02], [-7.48, 1.81, 31.48], [-9.35, 0.54, 30.77]], "relaxed_positions_A": [[-0.0, 0.0, 6.6], [-1.73, 1.73, 6.8], [-4.37, 4.37, 6.73], [-7.25, 1.46, 6.74], [-9.89, 4.08, 6.8], [-11.62, 2.91, 8.34], [-3.01, 5.8, 8.29], [-5.81, 2.91, 8.24], [-8.6, 0.02, 8.3], [-1.34, 4.53, 9.97], [-4.52, 1.35, 9.99], [-7.1, 4.46, 10.0], [-10.28, 1.29, 9.97], [-2.9, 2.9, 11.31], [-8.71, 2.9, 11.31], [-1.31, 1.31, 12.61], [-4.5, 4.5, 12.61], [-7.11, 1.31, 12.61], [-10.31, 4.5, 12.61], [-2.9, 0.0, 14.29], [0.0, 2.9, 14.29], [-8.71, 0.0, 14.29], [-5.81, 2.9, 14.29], [-1.6, 4.21, 15.81], [-4.21, 1.6, 15.81], [-7.41, 4.21, 15.81], [-10.02, 1.6, 15.81], [0.0, 0.0, 17.17], [-5.81, 0.0, 17.17], [-1.6, 1.6, 18.54], [-4.21, 4.21, 18.54], [-7.41, 1.6, 18.54], [-10.02, 4.21, 18.54], [0.0, 2.9, 20.05], [-2.9, 0.0, 20.05], [-5.81, 2.9, 20.05], [-8.71, 0.0, 20.05], [-1.31, 4.5, 21.73], [-4.5, 1.31, 21.73], [-7.11, 4.5, 21.73], [-10.31, 1.31, 21.73], [-2.9, 2.9, 23.04], [-8.71, 2.9, 23.04], [-1.3, 1.32, 24.32], [-4.48, 4.53, 24.37], [-7.14, 1.28, 24.39], [-10.3, 4.5, 24.34], [-2.8, 5.78, 26.04], [-0.02, 2.91, 26.03], [-8.79, 0.01, 26.08], [-5.81, 2.91, 25.99], [-1.41, 4.35, 27.59], [-4.1, 1.7, 27.49], [-7.48, 4.11, 27.57], [-10.21, 1.48, 27.57], [-5.77, 5.77, 28.36], [-11.29, 1.78, 46.46], [-1.61, 0.57, 47.16], [-1.61, 5.13, 45.05], [-11.29, 3.65, 44.93], [-11.29, 2.2, 42.94], [-1.61, 0.71, 42.98], [-1.61, 5.12, 40.96], [-11.29, 3.64, 40.96], [-11.29, 2.21, 38.96], [-1.61, 0.74, 38.96], [-1.61, 5.12, 36.97], [-11.29, 3.64, 36.97], [-11.3, 2.22, 34.97], [-1.6, 0.71, 34.94], [-1.6, 5.17, 32.85], [-11.3, 3.65, 32.95], [-11.28, 1.8, 31.38], [-1.6, 0.57, 30.7], [-3.55, 1.78, 46.46], [-5.49, 0.57, 47.16], [-5.48, 5.13, 45.05], [-3.55, 3.65, 44.93], [-3.54, 2.2, 42.94], [-5.48, 0.71, 42.98], [-5.48, 5.12, 40.96], [-3.55, 3.64, 40.96], [-3.55, 2.21, 38.96], [-5.48, 0.74, 38.96], [-5.48, 5.12, 36.97], [-3.55, 3.64, 36.97], [-3.53, 2.2, 34.98], [-5.48, 0.72, 34.96], [-5.49, 5.11, 32.93], [-3.53, 3.67, 32.98], [-3.48, 1.85, 31.4], [-5.49, 0.64, 30.88], [-7.42, 1.78, 46.46], [-9.36, 0.57, 47.16], [-9.35, 5.13, 45.05], [-7.42, 3.65, 44.93], [-7.42, 2.2, 42.94], [-9.35, 0.71, 42.98], [-9.35, 5.12, 40.96], [-7.42, 3.64, 40.96], [-7.42, 2.21, 38.96], [-9.35, 0.74, 38.96], [-9.35, 5.12, 36.97], [-7.42, 3.64, 36.97], [-7.42, 2.19, 35.0], [-9.37, 0.72, 34.96], [-9.36, 5.15, 32.9], [-7.44, 3.65, 33.01], [-7.48, 1.82, 31.46], [-9.35, 0.53, 30.76]], "largest_force_eV_per_A": 0.024}, "notes_on_the_results": {"warnings": ["AgIn₅Se₈'s bare levels, and so the dipole, are those of its partly filled plane, and may be far from a real surface's. So may the line-up, where the crystals hardly bond."]}, "run_times": ["structure search with the learned potential PET-MAD and D3 (110 atoms): 229 s on 16 vCPUs (AMD EPYC).", "r²SCAN+rVV10 potentials and edges of a bulk crystal in our DFT code, 2 runs (2 to 14 atoms): 4 to 7 s each on 16 vCPUs (AMD EPYC).", "HSE06 band edges of a bulk crystal in our DFT code, 2 runs (2 to 14 atoms): 6 to 17 s each on 16 vCPUs (AMD EPYC).", "r²SCAN+rVV10 relaxation of a slab in our DFT code, 3 runs (54 to 110 atoms): 39 to 252 s each on 16 vCPUs (AMD EPYC, Intel Xeon).", "r²SCAN+rVV10 single point of a slab in our DFT code, 3 runs (54 to 110 atoms): 31 to 107 s each on 16 vCPUs (AMD EPYC, Intel Xeon)."]}